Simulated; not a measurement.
{"series": "Pairs of S on a site of C with a defect on a site of C in 4H-SiC, at the charge +2", "what_changes": "the partner", "about": "These values are gathered from the members' own records, and the series may have further members that aren't given here. A pair of members is compared in the methods that have both. The methods disagree on it if two put it in opposite orders, each by more than any stated margin, and it's otherwise too close to tell if one is within that margin. Signs are counted likewise. A percentage is null where the mean size is within the margin. Agreement between methods doesn't show that they're right.", "quantities": [{"quantity": "the relaxation volume with the Fermi level tied to the conduction band's edge, in Å³", "methods_and_checks": ["Plane-wave PAW DFT, from supercells' stresses, with each method on its own lattice. Against measurements, and as a share of their mean size, HSE06 missed the volumes of 12 dopants in Si, Ge, GaAs and diamond by 20% on average, the pressure shifts of 16 levels in Si, Ge, GaAs and InP by 19%, and the traceless dipoles of 6 defects in Si and diamond by 26%, with every clear sign right. Most of those levels' shifts are largely the band's own. No other host was checked, and so no oxide or nitride."], "members": [{"member": "N on a site of C", "note": "In the search this pair lay above its separated parts at every Fermi level, so it isn't bound, and would last only while they can't move.", "HSE06": 8.4, "DD-r²SCAN": 8.6, "r²SCAN": 8.7}, {"member": "O on a site of C", "HSE06": 11.2, "DD-r²SCAN": 11.4, "r²SCAN": 11.7}, {"member": "a vacancy of C", "HSE06": 8.4, "DD-r²SCAN": 8.9, "r²SCAN": 9.1}], "agreement": {"margin": 0.7, "all methods": {"on_each_member's_sign": {"agree": 3, "disagree": 0}, "on_each_pair's_order": {"agree": 2, "disagree": 0, "too_close_to_tell": 1}}, "DD-r²SCAN against HSE06": {"on_each_member's_sign": {"agree": 3, "disagree": 0}, "on_each_pair's_order": {"agree": 2, "disagree": 0, "too_close_to_tell": 1}, "mean_difference": 0.3, "mean_absolute_difference_as_percent_of_the_mean_size": 3.2, "mean_absolute_difference_in_changes_between_members_as_percent_of_their_mean_size": 10.7}, "r²SCAN against HSE06": {"on_each_member's_sign": {"agree": 3, "disagree": 0}, "on_each_pair's_order": {"agree": 2, "disagree": 0, "too_close_to_tell": 1}, "mean_difference": 0.5, "mean_absolute_difference_as_percent_of_the_mean_size": 5.4, "mean_absolute_difference_in_changes_between_members_as_percent_of_their_mean_size": 14.3}}}]}